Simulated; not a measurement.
{"material": "Fm-3m PbS(100) on I4/mcm KN₃(001)", "family": "junctions of semiconductors and insulators", "design": {"substrate": "KN3", "film": "PbS", "fit": 1}, "method": "One abrupt interface between two stoichiometric slabs in vacuum, at 0 K, with the film strained to the substrate. Indices are on the axes of each space group's standard setting. Each crystal was relaxed beforehand in r²SCAN+rVV10 in VASP. The learned potential PET-MAD ranked its faces and endings, and with D3 chose the arrangement, and but for magnetic metals and some other magnets set the film's thinning and inner displacements and each slab's far face, which DFT holds as they are. r²SCAN+rVV10 in our DFT code (PAW, 480 eV, dipole correction) relaxed up to 6 Å on each side of the interface, and the same atoms of each slab alone, for up to three pairs of endings. The values are those of the pair with the highest work of separation less the cost of its two cuts, which is the potential's less what the bare slabs gain in DFT. Band edges are those of the unstrained bulk crystals in HSE06, plus any spin–orbit shift, lined up by the atoms' potentials in each slab's middle, and followed to the interface along any field there. The spin–orbit shifts of PbS are HSE06's own, on that build. They're how far the whole zone's edges move, against the mean potential, when the coupling is turned on.", "check_against_measurements": {"summary": "The valence offsets were compared with published measurements on 103 pairs, whatever face was measured, and the conduction offsets on 40, many of them derived from measured gaps. They were 0.91 and 0.93 eV off (root mean square). Half of the valence offsets were within 0.38 eV, but 19 missed by over 1 eV, and the worst by 3.9 eV. Sorted afterwards, those with a face that is said to be made neutral by a partly filled plane, or with a warning of a field, did no better than predicting no change, and those with a gap of over 6 eV were about 1.2 eV off. The work and the dipole are unchecked. About a fifth of the library was added after this comparison: most of its magnets, ordered alloys and semimetals, every crystal of over 24 atoms, and those with Pr, Nd or a noble gas.", "properties": {"valence offset": {"bar": "missed, with a mean error in a change of 0.92 eV, against a bar of 0.35 and 1.76 for predicting no change", "least_change_taken_as_resolved": "0.95 eV"}, "conduction offset": {"bar": "missed, with a mean error in a change of 0.70 eV, against a bar of 0.35 and 1.42 for predicting no change", "least_change_taken_as_resolved": "0.95 eV"}}}, "known_limit": "Our DFT code often warns that a k-mesh, which is shifted off Γ, lacks the crystal's symmetry. For 107 bulk crystals with that warning, the HSE06 gaps were within 0.1 eV of VASP's. Its effect on the slabs is untested.", "warnings": ["Nothing tests how far the two crystals would react in time, or whether this interface could be grown. Other faces, endings or oxygen contents can give very different values."], "caution": "Some of these results are doubtful; see the notes after them.", "substrate": {"formula": "KN3", "space_group": "I4/mcm", "lattice_lengths_A": [6.058, 6.058, 6.907], "face": "(001)", "cells_in_the_ending": 1, "outer_planes_before_relaxing": "N₃, K₂ at 1.7 Å (the cut goes through a plane of N₆, and leaves it partly filled, with N₃)", "on_the_relaxed_bare_face": "each element's outermost atom lies at a depth of 0.0 Å for N and 1.4 Å for K", "hse06_gap_eV": 5.52, "r2scan_rvv10_gap_without_spin_orbit_coupling_eV": 4.62, "spin_orbit_coupling_included": false, "bare_ionisation_energy_eV": 6.9, "bare_electron_affinity_eV": 1.38}, "film": {"formula": "PbS", "space_group": "Fm-3m", "lattice_lengths_A": [5.944, 5.944, 5.944], "face": "(100)", "cells_in_the_ending": 1, "outer_planes_before_relaxing": "PbS, PbS at 3.0 Å", "on_the_relaxed_bare_face": "each element's outermost atom lies at a depth of 0.0 Å for Pb and 0.0 Å for S", "note": "The lattice lengths are the unstrained crystal's, and the bare levels the strained film's.", "hse06_gap_eV": 0.3, "r2scan_rvv10_gap_without_spin_orbit_coupling_eV": 0.59, "spin_orbit_coupling_included": true, "bare_ionisation_energy_eV": 4.51, "bare_electron_affinity_eV": 4.2}, "fit": "2 cells of PbS(100) on 1 of KN₃(001), with [010] along [010], in 36.7 Å² and 80 atoms; the film is strained by +1.9% and +1.9% in the plane and −0.4% along its normal", "values": {"valence_offset_eV": 2.56, "conduction_offset_eV": -2.66, "work_of_separation_J_per_m2": 0.33, "shortest_distance_across_A": 2.92, "interface_dipole_eV": 0.16, "alignment": "straddling (type I), with the lower conduction edge in PbS and the higher valence edge in PbS"}, "standard_errors": {}, "definitions": {"valence_offset_eV": "The film's valence edge less the substrate's.", "conduction_offset_eV": "The film's conduction edge less the substrate's.", "work_of_separation_J_per_m2": "The energy to part the interface into two relaxed slabs, with the film still strained.", "shortest_distance_across_A": "The shortest distance between an atom of the substrate and one of the film.", "interface_dipole_eV": "How far joining raises the film's levels against the substrate's, from where a common vacuum level puts them."}, "search": ["the learned potential PET-MAD, with D3's dispersion, relaxed 32 placings, and has a work of separation of 0.39 J/m² for this one", "KN₃ ends, before relaxing and in one cell of its face, in N₃, K₂ at 1.7 Å (the cut goes through a plane of N₆, and leaves it partly filled, with N₃)", "PbS ends, before relaxing and in one cell of its face, in PbS, PbS at 3.0 Å"], "other_endings": [], "bonding": "shortest distance across 2.92 Å (Pb–N, the film's atom first); contacts within 1.17 times their covalent radii and 0.7 Å of both atoms' shortest: none", "structure": {"cell_A": [[6.058, 0.0, 0.0], [0.0, 6.058, 0.0], [0.0, 0.0, 57.6]], "symbols": "N N N K K N N N N N N K K N N N N N N K K N N N N N N K K N N N N N N K K N N N N N N K K N N N Pb S Pb S Pb S Pb S Pb S Pb S Pb S Pb S Pb S Pb S Pb S Pb S Pb S Pb S Pb S Pb S", "substrate_atoms": 48, "positions_from_the_learned_potential_A": [[0.01, 3.03, 7.04], [5.23, 3.86, 7.04], [0.84, 2.2, 7.05], [3.04, 3.03, 8.47], [6.06, 0.0, 8.46], [3.03, 0.0, 10.27], [6.06, 3.03, 10.17], [2.2, 0.83, 10.26], [3.86, 5.23, 10.26], [5.23, 2.2, 10.18], [0.83, 3.86, 10.17], [0.0, 0.0, 11.98], [3.03, 3.03, 11.98], [0.0, 3.03, 13.72], [3.03, 0.0, 13.72], [5.22, 3.86, 13.72], [0.84, 2.19, 13.72], [2.19, 5.22, 13.72], [3.86, 0.84, 13.72], [3.03, 3.03, 15.45], [0.0, 0.0, 15.45], [3.03, 0.0, 17.18], [0.0, 3.03, 17.18], [2.19, 0.84, 17.18], [3.86, 5.22, 17.18], [5.22, 2.19, 17.18], [0.84, 3.86, 17.18], [0.0, 0.0, 18.9], [3.03, 3.03, 18.9], [0.0, 3.03, 20.63], [3.03, 0.0, 20.63], [5.22, 3.86, 20.63], [0.84, 2.19, 20.63], [2.19, 5.22, 20.63], [3.86, 0.84, 20.63], [3.03, 3.03, 22.35], [6.06, 0.0, 22.35], [3.03, 0.0, 24.18], [6.05, 3.03, 24.13], [2.2, 0.83, 24.17], [3.86, 5.23, 24.19], [5.22, 2.2, 24.14], [0.82, 3.86, 24.13], [6.06, 0.01, 25.84], [3.02, 3.03, 25.84], [3.02, 6.06, 27.25], [2.2, 5.23, 27.25], [3.85, 0.83, 27.25], [4.48, 4.64, 50.56], [4.59, 1.45, 50.53], [4.53, 1.53, 47.77], [4.54, 4.54, 47.8], [4.52, 4.57, 44.67], [4.52, 1.54, 44.67], [4.52, 1.54, 41.71], [4.52, 4.57, 41.71], [4.52, 4.57, 38.75], [4.52, 1.54, 38.75], [4.52, 1.54, 35.79], [4.52, 4.57, 35.79], [4.52, 4.57, 32.7], [4.51, 1.51, 32.76], [4.44, 1.44, 29.9], [4.44, 4.66, 29.9], [1.45, 1.61, 50.56], [1.57, 4.47, 50.53], [1.5, 4.56, 47.77], [1.51, 1.51, 47.8], [1.5, 1.54, 44.67], [1.5, 4.57, 44.67], [1.5, 4.57, 41.71], [1.5, 1.54, 41.71], [1.5, 1.54, 38.75], [1.5, 4.57, 38.75], [1.5, 4.57, 35.79], [1.5, 1.54, 35.79], [1.5, 1.53, 32.7], [1.52, 4.58, 32.76], [1.59, 4.65, 29.91], [1.6, 1.43, 29.89]], "relaxed_positions_A": [[0.01, 3.03, 7.04], [5.23, 3.86, 7.04], [0.84, 2.2, 7.05], [3.04, 3.03, 8.47], [6.06, 0.0, 8.46], [3.03, 0.0, 10.27], [6.06, 3.03, 10.17], [2.2, 0.83, 10.26], [3.86, 5.23, 10.26], [5.23, 2.2, 10.18], [0.83, 3.86, 10.17], [0.0, 0.0, 11.98], [3.03, 3.03, 11.98], [0.0, 3.03, 13.72], [3.03, 0.0, 13.72], [5.22, 3.86, 13.72], [0.84, 2.19, 13.72], [2.19, 5.22, 13.72], [3.86, 0.84, 13.72], [3.03, 3.03, 15.45], [0.0, 0.0, 15.45], [3.03, 0.0, 17.18], [0.0, 3.03, 17.18], [2.19, 0.84, 17.18], [3.86, 5.22, 17.18], [5.22, 2.19, 17.18], [0.84, 3.86, 17.18], [0.0, 0.0, 18.9], [3.03, 3.03, 18.9], [0.0, 3.03, 20.63], [3.03, 0.0, 20.63], [5.22, 3.86, 20.63], [0.84, 2.19, 20.63], [2.19, 5.22, 20.63], [3.86, 0.84, 20.63], [3.03, 3.03, 22.37], [6.06, 0.0, 22.37], [3.03, 0.0, 24.09], [6.06, 3.03, 24.07], [2.19, 0.83, 24.09], [3.86, 5.23, 24.09], [5.22, 2.2, 24.08], [0.83, 3.86, 24.08], [6.05, 0.0, 25.87], [3.02, 3.03, 25.87], [3.02, 6.06, 27.15], [2.19, 5.23, 27.15], [3.85, 0.83, 27.15], [4.49, 4.63, 50.55], [4.6, 1.44, 50.52], [4.54, 1.52, 47.76], [4.55, 4.53, 47.79], [4.53, 4.56, 44.66], [4.53, 1.53, 44.66], [4.53, 1.53, 41.7], [4.53, 4.56, 41.7], [4.53, 4.56, 38.74], [4.53, 1.53, 38.74], [4.53, 1.53, 35.78], [4.53, 4.56, 35.78], [4.54, 4.55, 32.74], [4.53, 1.53, 32.75], [4.46, 1.46, 29.94], [4.48, 4.61, 29.87], [1.46, 1.6, 50.55], [1.57, 4.47, 50.52], [1.51, 4.55, 47.76], [1.52, 1.5, 47.79], [1.5, 1.53, 44.66], [1.5, 4.56, 44.66], [1.5, 4.56, 41.7], [1.5, 1.53, 41.7], [1.5, 1.53, 38.74], [1.5, 4.56, 38.74], [1.5, 4.56, 35.78], [1.5, 1.53, 35.78], [1.49, 1.54, 32.74], [1.5, 4.56, 32.75], [1.57, 4.63, 29.94], [1.56, 1.46, 29.87]], "largest_force_eV_per_A": 0.065}, "notes_on_the_results": {"warnings": ["KN₃'s bare levels, and so the dipole, are those of its partly filled plane, and may be far from a real surface's. So may the line-up, where the crystals hardly bond.", "Spin–orbit coupling may close or invert PbS's gap, so its edges may be out by a few tenths of an eV.", "The comparison with measurements had no search of the whole zone, and took every spin–orbit shift from r²SCAN, so it doesn't test how the edges of PbS are found here."]}, "run_times": ["structure search with the learned potential PET-MAD and D3 (80 atoms): 193 s on 16 vCPUs (AMD EPYC).", "r²SCAN+rVV10 potentials and edges of a bulk crystal in our DFT code, 2 runs (2 to 8 atoms): 4 to 5 s each on 16 vCPUs (AMD EPYC).", "HSE06 band edges of a bulk crystal in our DFT code, 2 runs (2 to 8 atoms): 8 to 11 s each on 16 vCPUs (AMD EPYC).", "r²SCAN+rVV10 relaxation of a slab in our DFT code, 3 runs (32 to 80 atoms): 36 to 222 s each on 16 vCPUs (AMD EPYC, Intel Xeon).", "r²SCAN+rVV10 single point of a slab in our DFT code, 3 runs (32 to 80 atoms): 34 to 142 s each on 16 vCPUs (Intel Xeon).", "HSE06 band edges of KN₃, at listed points and over the zone, in our DFT code (8 atoms): 11 s on 16 vCPUs (AMD EPYC).", "HSE06 band edges of PbS, at listed points and over the zone, in our DFT code (2 atoms): 9 s on 16 vCPUs (AMD EPYC).", "HSE06 band edges of PbS over the zone, without and with spin–orbit coupling, each started from r²SCAN, in our DFT code (2 atoms): 54 s on 16 vCPUs (Intel Xeon)."]}